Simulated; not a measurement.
{"formula": "AgZn2GaTe4", "space_group": "I-42m", "property": "lattice thermal conductivity", "of": {"temperature_K": 300}, "method": {"name": "the phonons' Boltzmann equation with three-phonon, four-phonon and isotope scattering, and wave-like tunnelling between branches, on forces from r²SCAN+rVV10", "program": "The DFT code, phono3py 4.13 and FourPhonon 1.3, with our own scripts for the force constants", "known_error": "In our test of r²SCAN near 300 K on 44 crystals that are bonded in three dimensions, it lay typically 13% above single crystals' measured values and 50% above polycrystals', and one in ten was off by a factor of 2."}, "notes": ["The crystal is taken as perfectly ordered, and any mixing of its elements on one kind of site, as in a solid solution, would usually lower the conductivity, and greatly if their masses differ widely.", "The conductivity is a mean over directions, for the perfect lattice as it is at 0 K, whether or not that survives to this temperature.", "The force constants were fitted to the forces in 140 randomly displaced supercells, with Born charges found by perturbation theory with r²SCAN.", "The strongest bonds set the cubic forces' share, which says little of a loosely held atom.", "The carriers' medians are weighted by the heat that each mode carries, and that of the free path needn't be the product of the other two. These medians follow whichever modes still carry the heat, so more scattering can raise them.", "Branches are counted from the lowest at each wavevector.", "The phonons' mesh has 1,210 wavevectors, and a listed mode's share of the heat is that of all its equivalent wavevectors together. The modes nearest Γ also stand for the longer waves that the mesh misses, so their shares, and those of the lowest frequencies, depend on the mesh. The four-phonon rates are sampled at random, so the lifetime and share of a mode that is scattered mostly that way can be far off.", "Tunnelling between branches is in the conductivity, and is left out of the shares of the heat and of the medians.", "The grains' walls are taken to scatter every phonon. The values by axis within one grain have the bulk crystal's tunnelling.", "Wavevectors q are in the reciprocal axes of the conventional cell.", "The values leave out spin–orbit coupling.", "The remaining notes are on the crystal's structure and ground state.", "r²SCAN+rVV10 puts Cu's and Ag's filled d levels too high, so such a compound's gap is typically 0.6 to 1.1 eV too narrow, and can close.", "With spin–orbit coupling a gap in r²SCAN+rVV10 is usually too narrow, so it needn't be nearer the real one than the gap without."], "caution": "Some of these results are doubtful; see the notes after them.", "structure": {"cell": {"a": 6.201, "c": 12.104}, "sites": [["Ag", "2a", 0, 0, 0], ["Zn", "4d", 0, 0.5, 0.25], ["Ga", "2b", 0, 0, 0.5], ["Te", "8i", 0.2411, 0.2411, 0.3717]], "relaxed_in": "r²SCAN+rVV10", "starting_structure": "a guess, made by putting other elements into a structure that a learned potential had relaxed, and scaling its cell"}, "values": {"conductivity_W_per_m_K": 4.5, "conductivity_by_axis_W_per_m_K": {"a": 4.6, "b": 4.6, "c": 4.2}, "isotopically_pure_conductivity_W_per_m_K": 4.5, "conductivity_in_100_nm_grains_W_per_m_K": 2.2, "conductivity_by_axis_within_one_100_nm_grain_W_per_m_K": {"a": 2.3, "b": 2.3, "c": 1.9}, "frequency_below_which_heat_is_carried_in_100_nm_grains_cm-1": {"50%": 39, "90%": 94}, "percent_of_heat_by_the_lowest_three_branches_in_100_nm_grains": 53, "lattice_thermal_diffusivity_mm2_per_s": 3.3, "isochoric_heat_capacity_MJ_per_m3_K": 1.37, "heat_carriers": {"median_free_path_nm": 140, "median_speed_km_per_s": 1.8, "median_lifetime_ps": 63, "percent_of_heat_capacity_that_carries_half_the_heat": 0.59}, "frequency_below_which_heat_is_carried_cm-1": {"50%": 26, "90%": 72}, "percent_of_heat_by_frequency_cm-1": {"0 to 20": 35, "20 to 30": 26, "30 to 40": 13, "40 to 50": 6, "50 to 60": 5, "60 to 70": 5, "70 to 80": 3, "80 to 90": 2, "90 to 100": 2, "over 100": 4}, "percent_of_heat_by_branch": {"1": 30, "2": 25, "3": 19, "4": 3, "5": 4, "6": 2, "7 to 24": 16}, "modes_that_carry_the_most_heat": [{"branch": 3, "at": "q = (1/11, 0, 0)", "equivalent_wavevectors": 4, "frequency_cm-1": 17, "speed_km_per_s": 3.4, "lifetime_ps": 200, "percent_of_heat": 5.5}, {"branch": 1, "at": "q = (1/11, 0, 0)", "equivalent_wavevectors": 4, "frequency_cm-1": 10, "speed_km_per_s": 2.1, "lifetime_ps": 370, "percent_of_heat": 3.8}, {"branch": 2, "at": "q = (1/11, 0, 0)", "equivalent_wavevectors": 4, "frequency_cm-1": 11, "speed_km_per_s": 2.1, "lifetime_ps": 340, "percent_of_heat": 3.5}, {"branch": 3, "at": "q = (1/11, 0, 1/5)", "equivalent_wavevectors": 8, "frequency_cm-1": 27, "speed_km_per_s": 3.5, "lifetime_ps": 63, "percent_of_heat": 3.4}, {"branch": 3, "at": "q = (0, 0, 1/5)", "equivalent_wavevectors": 2, "frequency_cm-1": 19, "speed_km_per_s": 3.4, "lifetime_ps": 210, "percent_of_heat": 3.3}, {"branch": 1, "at": "q = (1/11, 0, 1/5)", "equivalent_wavevectors": 8, "frequency_cm-1": 11, "speed_km_per_s": 1.4, "lifetime_ps": 340, "percent_of_heat": 3.1}, {"branch": 2, "at": "q = (1/11, 0, 1/5)", "equivalent_wavevectors": 8, "frequency_cm-1": 17, "speed_km_per_s": 2.1, "lifetime_ps": 130, "percent_of_heat": 2.5}, {"branch": 3, "at": "q = (1/11, 1/11, 0)", "equivalent_wavevectors": 4, "frequency_cm-1": 26, "speed_km_per_s": 3.5, "lifetime_ps": 90, "percent_of_heat": 2.3}], "heat_capacity_weighted_anharmonic_linewidth_percent_of_frequency": 1.5, "cubic_forces_at_classical_thermal_displacements_percent_of_harmonic": 22, "four_phonon_percent_of_heat_carrying_phonons_scattering": 21, "tunnelling_percent_of_conductivity": 2}, "ground_state": {"method": "r²SCAN+rVV10", "program": "dft", "energy_above_hull_meV_per_atom": 5, "magnetic_order": "none"}, "notes_on_the_results": {"notes": ["The conductivity would be 30% higher without four-phonon scattering, and 1% lower in the relaxation-time approximation.", "Our own correction for the longest sound waves, which phono3py's mesh samples poorly, gives 14% of the conductivity.", "Tunnelling isn't calculated again for the mean values without four-phonon scattering, with one isotope of each element and in grains, but is held at 0.10 W/(m K).", "By the fitted force constants, the lowest optical mode at Γ is 41 cm⁻¹, moving the atoms mostly perpendicular to c, with 47% of its kinetic energy on Te, 33% on Ag and 20% on Zn; and the lowest mode of the waves that double the cell, at q = (1/2, 1/2, 0), is 33 cm⁻¹, moving the atoms mostly perpendicular to c, with 49% of its kinetic energy on Te and 41% on Ag. Under 40 cm⁻¹ the fit can be off by tens of cm⁻¹, and can hide a weak instability.", "A separate calculation of its harmonic spectrum, by frozen waves, found no imaginary mode at its own wavevectors."]}, "run_times": {"this_property": ["Drawing of randomly displaced supercells: 1 s on 4 vCPUs (AMD EPYC).", "r²SCAN+rVV10 single point, 128 runs: from 7 s (24 atoms, 12 k-points) to 28 s (40 atoms, 16 k-points) on 16 vCPUs (AMD EPYC), summing to 32 min.", "r²SCAN+rVV10 single point, 16 runs (24 atoms, 9 k-points): 26 to 30 s each on 4 vCPUs (AMD EPYC), summing to 7.5 min.", "r²SCAN DFPT permittivity and Born charges with their ground state (8 atoms, 5×5×5 k-mesh, further k-points of its own for the field's response): 54 s on 16 vCPUs (AMD EPYC).", "phono3py and FourPhonon, phonon Boltzmann transport with three-phonon scattering and randomly sampled four-phonon processes, after a fit of force constants to given forces (8 atoms, 1,210 three-phonon q-points): 2.4 min on 16 vCPUs (AMD EPYC).", "Together these used 9.9 vCPU-hours."]}}